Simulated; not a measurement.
{"material": "amorphous Si₅₃Al₄₇ oxide", "family": "silicate, aluminate and oxynitride glasses", "design": {"Al": 47, "Mg": 0, "Sr": 0, "La": 0, "Y": 0, "Sc": 0, "Ta": 0, "Ti": 0, "nitrogen": 0}, "nominal_atomic_percent": {"Si": 19.17, "Al": 17.0, "O": 63.83}, "method": "One small cell of this glass, which a learned potential quenched from the melt. r²SCAN in the DFT code relaxed the atoms without spin, in a cell whose volume the potential had set, and HSE06 was run on the result. A gap lies between a cell's highest filled and lowest empty levels at Γ, so tail and defect states count. The formation energy is from the elements' crystals and O₂ and N₂ molecules, with no correction. The quench is many orders of magnitude faster than any real melt's, and the glass has no hydrogen or pores, so a deposited film may be denser or lighter. This composition may crystallise or unmix when it is really melted.", "check_against_measurements": "None of these values has been checked against measurements.", "atoms_in_the_cell": {"Al": 14, "O": 51, "Si": 15}, "shows_crystalline_order": false, "formation_energy_ev_per_atom": -2.978, "r2scan_gap_ev": 4.767, "hse06_gap_ev": 5.88, "relaxation": {"converged": true, "steps": 4, "energy_change_ev": -0.065, "largest_force_left_ev_per_angstrom": 0.049}, "structure_from_the_learned_potential": {"cubic_cell_side_angstrom": 10.269, "positions_angstrom": {"Al": [[8.665, 2.648, 8.288], [6.902, 9.198, 5.188], [2.069, 1.024, 9.968], [2.976, 1.379, 3.477], [5.855, 2.27, 4.313], [0.877, 8.643, 3.169], [3.538, 9.126, 5.051], [6.21, 7.865, 2.309], [5.476, 3.701, 7.267], [7.966, 9.884, 2.135], [9.548, 4.895, 0.524], [4.514, 9.1, 7.375], [6.511, 1.032, 6.917], [3.621, 1.791, 6.469]], "O": [[2.257, 2.884, 3.109], [4.804, 0.605, 7.403], [0.076, 7.596, 4.268], [6.092, 2.486, 0.58], [10.056, 2.127, 3.095], [0.599, 4.05, 4.703], [3.196, 6.114, 1.838], [5.002, 5.897, 10.195], [2.814, 8.087, 3.871], [1.529, 4.616, 7.315], [6.893, 9.174, 3.36], [4.088, 3.815, 1.297], [0.072, 9.456, 7.202], [1.953, 2.31, 6.209], [9.798, 6.157, 6.467], [7.531, 9.816, 7.064], [1.721, 8.235, 1.689], [7.175, 6.798, 9.216], [8.888, 0.973, 8.611], [7.977, 7.839, 5.428], [4.58, 8.32, 1.96], [4.955, 2.812, 5.768], [0.35, 4.393, 1.864], [2.074, 9.846, 8.949], [6.472, 6.215, 2.732], [2.681, 4.926, 9.651], [7.932, 4.137, 1.839], [8.57, 5.574, 4.155], [3.527, 0.637, 4.975], [5.643, 5.347, 7.661], [2.795, 8.926, 6.701], [4.916, 7.847, 8.425], [10.08, 5.243, 9.091], [3.845, 3.213, 7.88], [6.638, 3.744, 3.932], [4.733, 1.804, 2.889], [1.677, 2.485, 9.06], [9.002, 6.555, 0.781], [3.615, 1.297, 0.559], [6.652, 0.881, 5.132], [5.176, 8.8, 5.693], [8.91, 8.664, 9.199], [9.688, 3.121, 6.961], [0.756, 1.002, 0.825], [1.307, 7.289, 8.081], [7.984, 1.281, 1.649], [7.361, 8.56, 1.023], [6.913, 2.635, 7.624], [8.581, 3.286, 9.997], [1.62, 0.2, 3.219], [9.676, 9.726, 2.583]], "Si": [[3.727, 5.212, 0.621], [0.785, 3.408, 6.187], [4.623, 2.312, 1.265], [1.502, 8.895, 7.797], [8.177, 7.592, 10.176], [2.445, 3.769, 8.555], [8.929, 9.772, 8.005], [7.65, 2.721, 0.994], [3.131, 7.688, 2.247], [5.648, 6.474, 8.814], [0.422, 5.948, 7.803], [7.385, 4.969, 3.215], [0.75, 3.489, 3.14], [9.165, 6.826, 5.061], [0.338, 0.825, 2.326]]}}, "structure_relaxed_by_dft": {"cubic_cell_side_angstrom": 10.269, "positions_angstrom": {"Al": [[8.684, 2.638, 8.297], [6.898, 9.19, 5.16], [2.035, 1.041, 9.982], [2.963, 1.357, 3.468], [5.838, 2.26, 4.303], [0.875, 8.637, 3.158], [3.533, 9.102, 5.046], [6.199, 7.851, 2.289], [5.481, 3.688, 7.28], [7.955, 9.885, 2.105], [9.569, 4.913, 0.545], [4.536, 9.076, 7.366], [6.501, 1.031, 6.893], [3.623, 1.771, 6.463]], "O": [[2.243, 2.854, 3.1], [4.802, 0.585, 7.392], [0.072, 7.577, 4.248], [6.075, 2.527, 0.596], [10.041, 2.135, 3.123], [0.62, 4.039, 4.711], [3.15, 6.138, 1.811], [5.033, 5.922, 10.229], [2.791, 8.093, 3.853], [1.543, 4.612, 7.306], [6.883, 9.17, 3.333], [4.062, 3.836, 1.301], [0.061, 9.43, 7.185], [1.953, 2.286, 6.226], [9.798, 6.181, 6.484], [7.527, 9.831, 7.087], [1.714, 8.266, 1.661], [7.202, 6.783, 9.199], [8.958, 0.97, 8.627], [7.976, 7.839, 5.407], [4.568, 8.326, 1.963], [4.968, 2.791, 5.781], [0.376, 4.4, 1.879], [2.048, 9.872, 8.942], [6.476, 6.213, 2.736], [2.728, 4.957, 9.619], [7.96, 4.15, 1.844], [8.565, 5.557, 4.169], [3.543, 0.618, 4.957], [5.646, 5.331, 7.684], [2.8, 8.933, 6.704], [4.93, 7.843, 8.437], [10.1, 5.26, 9.101], [3.855, 3.184, 7.9], [6.624, 3.729, 3.914], [4.716, 1.798, 2.885], [1.672, 2.521, 9.091], [9.021, 6.575, 0.802], [3.583, 1.311, 0.582], [6.643, 0.86, 5.115], [5.173, 8.774, 5.68], [8.935, 8.665, 9.204], [9.696, 3.117, 6.959], [0.735, 1.02, 0.849], [1.318, 7.293, 8.094], [7.968, 1.292, 1.634], [7.352, 8.549, 1.002], [6.922, 2.61, 7.631], [8.571, 3.292, 9.993], [1.598, 0.191, 3.232], [9.66, 9.733, 2.573]], "Si": [[3.73, 5.236, 0.618], [0.799, 3.405, 6.194], [4.6, 2.335, 1.27], [1.495, 8.896, 7.794], [8.192, 7.592, 10.171], [2.467, 3.774, 8.56], [8.938, 9.774, 8.009], [7.641, 2.743, 0.995], [3.109, 7.707, 2.227], [5.666, 6.468, 8.828], [0.438, 5.95, 7.804], [7.382, 4.968, 3.22], [0.751, 3.479, 3.149], [9.166, 6.818, 5.058], [0.321, 0.831, 2.348]]}}, "run_times": ["a learned potential's quench at 7 K/ps in LAMMPS, 4 melts to a run, 4 runs (398 to 401 atoms): 3,450 to 4,175 s each on 4 vCPUs (AMD EPYC).", "a learned potential's quench of 6 small cells in LAMMPS (80 atoms): 237 s on 4 vCPUs (AMD EPYC).", "r²SCAN relaxation, 6 runs (80 to 83 atoms): 13 to 24 s each on 16 vCPUs (AMD EPYC, Intel Xeon).", "r²SCAN single point, 6 runs (80 to 83 atoms): 5 to 9 s each on 16 vCPUs (AMD EPYC, Intel Xeon).", "HSE06 single point, 6 runs (80 to 83 atoms): 13 to 21 s each on 16 vCPUs (AMD EPYC, Intel Xeon)."]}